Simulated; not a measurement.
{"property": "local vibrational modes of a defect", "host": "monoclinic ZrO₂", "formula": "ZrO2", "defect": "an interstitial C", "symbol": "C_i", "charge": "+4", "space_group_of_the_host": "P2_1/c", "series": ["Local modes of an interstitial atom in monoclinic ZrO₂", "Local modes of C_i in monoclinic ZrO₂, by charge", "Local modes of C_i(+4) across hosts"], "method": "Every value is calculated by DFT, and not measured, in the plane-wave PAW program VASP 6.6.1, and is in the meta-GGA r²SCAN unless it's under another method's name. The cell has 72 sites, on the lattice of r²SCAN in our DFT code, with one mean-value k-point, a cutoff of 500 eV and the PAW files C_GW_new, O_GW_new and Zr_sv_GW. Its charge has a uniform background, and its forces no correction for that. Each run began with a rough one in PBEsol, from neutral atoms, whose mismatch in charge can set off a BRMIX warning there. The form and spin that it starts from were the lowest at this charge in HSE06, in a search of many sites, shapes and spins in our DFT code, in which this charge is stable for some Fermi levels. That leaves out states whose carrier spreads into the host's bands. Such a search misses a lower form in about 4% of cases. r²SCAN relaxed that start, and moved the light atom (C#1) by ±0.02 Å along three axes. The other force constants began as the perfect supercell's in r²SCAN, with guessed springs for new bonds. Those that a local mode needs were then calculated, by further moves along it, until at least 95% of it lay along calculated moves. That analysis is by our own code. To compare methods, the screened hybrid HSE06 and the GGAs PBEsol and RPBE were each set to relax the defect in that cell, and to move it there along the highest of those modes, up to three (only the highest of a degenerate set), allowing for a small change in their shape. All keep that one lattice. Each method's own would change its values. There is no dispersion term, spin–orbit coupling, temperature or zero-point expansion of the lattice.", "lab_check": "For modes of heavier atoms, r²SCAN passed a check against 45 measured lines in semiconductors, with none in an oxide. It found no mode for one. Its harmonic values of the rest were 2.0% off on average and 9% at worst, and its changes between defects in one host were 8% off, with the right sign in 269 of the 270 that were over 3%. HSE06 was about 2% off, and PBEsol and RPBE 3 to 4% too low. Over both H and heavier atoms, 45 isotope shifts were 4.6% off. Most of the measured lines were read in abstracts, reviews and tables, and no mode in a gap of the host's bands was among them.", "known_error": "In 95 defects in oxides, nitrides and other crystals with wide gaps, a cell of about twice this size changed local modes by 0.5% on average and 2.6% at most, but for one that relaxed otherwise. A 2×2×2 k-mesh changed those of about 120 defects by 0.2% on average and 3% at most. Harder PAW files at 950 eV changed 115 defects' modes by 0.5% on average and 7% at most. Moving every atom changed three defects' by at most 0.2%. A mode near a band's edge can count as local in one cell and not in another, and one can be missed if it's weakly localised, above all in a gap, or if it lies mostly on a displaced neighbour. Under 1,000 cm⁻¹ HSE06's values, which come from its forces, are now and then rough. ", "definitions": "A local mode here lies outside the perfect crystal's phonon bands (over 1% above their top, or in a gap and 2.5% clear of them), and has at least 30% of its kinetic energy on the light atoms and their neighbours. The defect's other atoms may have modes of their own, which are given apart, and only where they were calculated and lie over 2% above the bands. The point group is that of the atoms within about 3 Å of the defect, to 0.05 Å. Modes that it makes degenerate are given as one, at their mean, since the cell's shape and its k-points can split them, and can lower the point group too. Wavenumbers are harmonic unless they're called anharmonic, and are for each element's commonest isotope. Whether a mode shows in infrared absorption or Raman scattering isn't calculated. A light atom's force constants and own wavenumbers are with every other atom held, along its three principal axes, and aren't lines of a spectrum. Its quartiles are those of the wavenumbers among which its kinetic energy along that axis is shared once all atoms move. Inside the host's bands these are rough, since they rest mostly on the perfect crystal's force constants, and are no sharp lines. A small v is a vacancy.", "notes": ["In the search r²SCAN preferred a somewhat different structure, so in r²SCAN this one may be metastable."], "structure_in_r²SCAN": {"shape": "One C lies between the sites, with 3 O at 1.28 to 1.29 Å and 3 Zr at 2.48 to 2.87 Å.", "point_group": "C1", "atoms_Å": {"C#1": "0.000 0.000 0.000", "O#2": "-0.222 -0.739 1.018", "O#3": "0.294 1.243 0.019", "O#4": "0.020 -0.590 -1.151", "Zr#5": "2.106 0.546 -1.190", "Zr#6": "-1.378 -2.302 -0.630", "Zr#7": "-1.798 0.263 2.224"}, "largest_force_left_eV/Å": 0.01}, "electrons_in_r²SCAN": {"net_spin_μB": 0, "least_gap_within_one_spin_at_the_k_point_eV": 3.96, "energies_of_other_net_spins_above_it_unrelaxed_eV": {"2 μB": 4.15}}, "top_of_the_host's_phonon_bands_in_r²SCAN": "806 cm⁻¹, from the force constants of a perfect cell of 144 sites. Those lack the long-range field of the longest longitudinal optical waves, which may lie higher, or in a gap. Without that field a gap among the optical bands can also close, and a mode in it then isn't listed.", "local_modes": [{"r²SCAN_wavenumber_cm⁻¹": 1514, "degeneracy": 1, "lies": "88% above the host's phonon bands", "shares_of_its_kinetic_energy": {"C#1": 0.74, "O#2": 0.14, "O#3": 0.11}, "moves_for_a_longest_of_1": {"C#1": "0.27 0.83 -0.50", "O#2": "-0.06 -0.23 0.30", "O#3": "-0.07 -0.33 0.00", "O#4": "-0.01 -0.03 0.05"}, "changes_of_bonds_with_those_moves": {"C#1–O#2": 1.3, "C#1–O#3": -1.2, "C#1–O#4": -0.1, "C#1–Zr#5": -0.66, "C#1–Zr#6": 0.72, "C#1–Zr#7": 0.48}, "isotopes_in_r²SCAN": [{"change": "¹³C in place of ¹²C at C#1", "wavenumber_cm⁻¹": 1471, "shift_cm⁻¹": -43.5}], "by_method_cm⁻¹": {"r²SCAN": 1514, "HSE06": 1563, "PBEsol": 1491, "RPBE": 1479}, "methods'_range_as_%_of_their_mean": 5.6}, {"r²SCAN_wavenumber_cm⁻¹": 1425, "degeneracy": 1, "lies": "77% above the host's phonon bands", "shares_of_its_kinetic_energy": {"C#1": 0.71, "O#4": 0.17, "O#3": 0.07, "O#2": 0.04}, "moves_for_a_longest_of_1": {"C#1": "0.01 0.51 0.86", "O#2": "0.03 0.06 -0.20", "O#3": "-0.04 -0.26 -0.08", "O#4": "-0.01 -0.19 -0.37"}, "changes_of_bonds_with_those_moves": {"C#1–O#2": -0.58, "C#1–O#3": -0.78, "C#1–O#4": 1.41, "C#1–Zr#5": 0.3, "C#1–Zr#6": 0.64, "C#1–Zr#7": -0.72}, "isotopes_in_r²SCAN": [{"change": "¹³C in place of ¹²C at C#1", "wavenumber_cm⁻¹": 1386, "shift_cm⁻¹": -39.8}, {"change": "¹⁸O in place of ¹⁶O at O#4", "wavenumber_cm⁻¹": 1413, "shift_cm⁻¹": -12.4}], "by_method_cm⁻¹": {"r²SCAN": 1425, "HSE06": 1476, "PBEsol": 1401, "RPBE": 1387}, "methods'_range_as_%_of_their_mean": 6.2}, {"r²SCAN_wavenumber_cm⁻¹": 1092, "degeneracy": 1, "lies": "35% above the host's phonon bands", "motion": "It's mostly a motion of other atoms, with under a tenth of its kinetic energy on C#1.", "shares_of_its_kinetic_energy": {"O#4": 0.36, "O#2": 0.32, "O#3": 0.31}, "moves_for_a_longest_of_1": {"C#1": "-0.07 0.03 0.02", "O#2": "-0.21 -0.46 0.80", "O#3": "0.22 0.90 0.10", "O#4": "-0.03 -0.45 -0.89"}, "changes_of_bonds_with_those_moves": {"C#1–O#2": 0.93, "C#1–O#3": 0.92, "C#1–O#4": 1.03}, "by_method_cm⁻¹": {"r²SCAN": 1092, "HSE06": 1123, "PBEsol": 1067, "RPBE": 1061}, "methods'_range_as_%_of_their_mean": 5.8}, {"r²SCAN_wavenumber_cm⁻¹": 847, "degeneracy": 1, "lies": "5% above the host's phonon bands, but so near them that the longest longitudinal optical waves, which the cell lacks, may reach it", "shares_of_its_kinetic_energy": {"C#1": 0.7, "O#2": 0.09, "O#4": 0.09, "O#3": 0.08}, "moves_for_a_longest_of_1": {"C#1": "-0.98 0.17 -0.04", "O#2": "0.24 -0.17 0.11", "O#3": "0.24 -0.13 -0.08", "O#4": "0.29 0.09 0.05"}, "changes_of_bonds_with_those_moves": {"C#1–O#2": 0.11, "C#1–Zr#5": 0.8, "C#1–Zr#6": -0.36, "C#1–Zr#7": -0.6}, "isotopes_in_r²SCAN": [{"change": "¹³C in place of ¹²C at C#1", "wavenumber_cm⁻¹": 825, "shift_cm⁻¹": -22.6}]}], "light_atoms_in_r²SCAN": [{"atom": "C#1", "neighbours_Å": {"O#2": 1.277, "O#3": 1.278, "O#4": 1.294, "Zr#5": 2.48, "Zr#6": 2.756, "Zr#7": 2.872}, "principal_axes": [{"axis": "0.30 0.80 -0.52", "force_constant_eV/Å²": 76.8, "own_wavenumber_cm⁻¹": 1319, "quartiles_cm⁻¹": [780, 1510, 1510]}, {"axis": "-0.01 -0.54 -0.84", "force_constant_eV/Å²": 66.2, "own_wavenumber_cm⁻¹": 1225, "quartiles_cm⁻¹": [640, 1430, 1430]}, {"axis": "0.95 -0.25 0.16", "force_constant_eV/Å²": 24.9, "own_wavenumber_cm⁻¹": 751, "quartiles_cm⁻¹": [680, 850, 850]}]}], "bonds_by_method_Å": {"mean from C#1 to O#2, O#3 and O#4": {"r²SCAN": 1.283, "HSE06": 1.277, "PBEsol": 1.29, "RPBE": 1.293}}, "host_crystal": {"primitive_cell_Å": ["5.1534 0.0000 -0.0098", "0.0000 5.2249 0.0000", "-0.8617 0.0000 5.2606"], "supercell_matrices": {"72 sites": [[-1, 1, 1], [-1, -1, 1], [1, 0, 2]]}}, "run_times": ["r²SCAN relaxation, force constants and local modes, in VASP, in the small cell (73 atoms): 3,675 s on 16 vCPUs (AMD EPYC).", "HSE06 relaxation and displacements, in VASP, in the small cell (73 atoms): 4,853 s on 32 vCPUs (AMD EPYC).", "PBEsol relaxation and displacements, in VASP, in the small cell (73 atoms): 593 s on 16 vCPUs (AMD EPYC).", "RPBE relaxation and displacements, in VASP, in the small cell (73 atoms): 678 s on 16 vCPUs (AMD EPYC).", "r²SCAN single point at another spin, in VASP, in the small cell (73 atoms): 175 s on 16 vCPUs (Intel Xeon)."]}